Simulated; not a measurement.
{"series": "Selective deposition: each precursor on a layer of benzotriazole on bare Ru(0001)", "what_changes": "the precursor", "about": "These values are gathered from the members' own records, and the series may have further members that aren't given here. A pair of members is compared in the methods that have both. The methods disagree on it if two put it in opposite orders, each by more than any stated margin, and it's otherwise too close to tell if one is within that margin. Signs are counted likewise. A percentage is null where the mean size is within the margin. Agreement between methods doesn't show that they're right.", "quantities": [{"quantity": "the whole precursor's adsorption energy on the full layer, in eV", "methods_and_checks": ["Plane-wave PAW DFT on slabs in the DFT code. Learned potentials proposed the structures, r²SCAN+rVV10 converged them, and any other method is a single point on those. Energies have no zero-point terms. Each member has the fastest of its searched reactions, by transition-state theory at 250 °C and 10 Pa, so the sort can change along the series. A product can fall back until its by-product leaves, or until a further step uses it up, which is assumed to take a second. An H atom that splits off an arriving molecule on a metal is assumed not to return. The layer is one packing in a small periodic cell, on an ideal slab, and a missing molecule repeats in every cell. A real layer has a range of gaps, and boundaries and dirt, and can spread aside to make room. A co-reactant can also change it, as by hydrolysing a silane's remaining ligands. So these numbers don't say whether a real film grows. No barrier in a layer has been checked against a measurement. Forty cases on layers were searched again, from another seed and with twice the effort. In r²SCAN+rVV10, 76 bound states moved by 0.06 eV on average (5% of the binding), and three were lower by 0.2 to 0.9 eV. 126 reactions' tops moved by 0.15 eV (13% of their mean distance from the gas's level): 12 were lower by 0.2 to 1.3 eV, and 14 higher by 0.2 to 1.0. So the fastest rate at 250 °C moved over a hundredfold on 17 of 75 faces. Both searches share their potentials and their rules for sites, and can miss the same path. These are calculated steps on ideal slabs, and no forecast of whether or where a film grows, even where the methods agree. A rule that we built on such steps called 22 of 50 published cases of selective deposition rightly (44%), where always saying “no selectivity” gets 25."], "members": [{"member": "Hf(NMe₂)₄ [tetrakis(dimethylamido)hafnium]", "r²SCAN+rVV10": -1.4, "rev-vdW-DF2": -0.97, "optB88-vdW": -1.3}, {"member": "HfCl₄ [hafnium tetrachloride]", "r²SCAN+rVV10": -2.61, "rev-vdW-DF2": -2.22, "optB88-vdW": -2.3}, {"member": "HfCp(NMe₂)₃ [(cyclopentadienyl)tris(dimethylamido)hafnium]", "r²SCAN+rVV10": -1.18, "rev-vdW-DF2": -0.97, "optB88-vdW": -1.26}, {"member": "Ru(EtCp)₂ [bis(ethylcyclopentadienyl)ruthenium]", "r²SCAN+rVV10": -1.15, "rev-vdW-DF2": -0.95, "optB88-vdW": -1.22}, {"member": "Ru(tmm)(CO)₃ [tricarbonyl(trimethylenemethane)ruthenium]", "r²SCAN+rVV10": -0.83, "rev-vdW-DF2": -0.66, "optB88-vdW": -0.88}, {"member": "RuO₄ [ruthenium tetroxide]", "r²SCAN+rVV10": -3.82, "rev-vdW-DF2": -3.28, "optB88-vdW": -3.67}], "agreement": {"margin": 0.1, "all methods": {"on_each_member's_sign": {"agree": 6, "disagree": 0}, "on_each_pair's_order": {"agree": 12, "disagree": 0, "too_close_to_tell": 3}}, "rev-vdW-DF2 against r²SCAN+rVV10": {"on_each_member's_sign": {"agree": 6, "disagree": 0}, "on_each_pair's_order": {"agree": 12, "disagree": 0, "too_close_to_tell": 3}, "mean_difference": 0.323, "mean_absolute_difference_as_percent_of_the_mean_size": 17.7, "mean_absolute_difference_in_changes_between_members_as_percent_of_their_mean_size": 13.9}, "optB88-vdW against r²SCAN+rVV10": {"on_each_member's_sign": {"agree": 6, "disagree": 0}, "on_each_pair's_order": {"agree": 12, "disagree": 0, "too_close_to_tell": 3}, "mean_difference": 0.06, "mean_absolute_difference_as_percent_of_the_mean_size": 6.9, "mean_absolute_difference_in_changes_between_members_as_percent_of_their_mean_size": 14.1}}}, {"quantity": "the energy of the fastest reaction's top on the full layer, from the reactants, in eV", "methods_and_checks": ["Plane-wave PAW DFT on slabs in the DFT code. Learned potentials proposed the structures, r²SCAN+rVV10 converged them, and any other method is a single point on those. Energies have no zero-point terms. Each member has the fastest of its searched reactions, by transition-state theory at 250 °C and 10 Pa, so the sort can change along the series. A product can fall back until its by-product leaves, or until a further step uses it up, which is assumed to take a second. An H atom that splits off an arriving molecule on a metal is assumed not to return. The layer is one packing in a small periodic cell, on an ideal slab, and a missing molecule repeats in every cell. A real layer has a range of gaps, and boundaries and dirt, and can spread aside to make room. A co-reactant can also change it, as by hydrolysing a silane's remaining ligands. So these numbers don't say whether a real film grows. No barrier in a layer has been checked against a measurement. Forty cases on layers were searched again, from another seed and with twice the effort. In r²SCAN+rVV10, 76 bound states moved by 0.06 eV on average (5% of the binding), and three were lower by 0.2 to 0.9 eV. 126 reactions' tops moved by 0.15 eV (13% of their mean distance from the gas's level): 12 were lower by 0.2 to 1.3 eV, and 14 higher by 0.2 to 1.0. So the fastest rate at 250 °C moved over a hundredfold on 17 of 75 faces. Both searches share their potentials and their rules for sites, and can miss the same path. These are calculated steps on ideal slabs, and no forecast of whether or where a film grows, even where the methods agree. A rule that we built on such steps called 22 of 50 published cases of selective deposition rightly (44%), where always saying “no selectivity” gets 25."], "members": [{"member": "Hf(NMe₂)₄ [tetrakis(dimethylamido)hafnium]", "note": "Hf(NMe₂)₄ → C₈H₂₃HfN₄* + H*, by C–H scission.", "r²SCAN+rVV10": -0.58, "rev-vdW-DF2": -0.31, "optB88-vdW": -0.53}, {"member": "HfCl₄ [hafnium tetrachloride]", "note": "HfCl₄ → HfCl₃* + Cl*.", "r²SCAN+rVV10": -2.33, "rev-vdW-DF2": -2.01, "optB88-vdW": -2.12}, {"member": "HfCp(NMe₂)₃ [(cyclopentadienyl)tris(dimethylamido)hafnium]", "note": "HfCp(NMe₂)₃ → C₁₁H₂₂HfN₃* + H*, by C–H scission.", "r²SCAN+rVV10": -0.55, "rev-vdW-DF2": -0.23, "optB88-vdW": -0.41}, {"member": "Ru(EtCp)₂ [bis(ethylcyclopentadienyl)ruthenium]", "note": "Ru(EtCp)₂ → C₁₄H₁₇Ru* + H*, by C–H scission.", "r²SCAN+rVV10": -0.62, "rev-vdW-DF2": -0.32, "optB88-vdW": -0.46}, {"member": "Ru(tmm)(CO)₃ [tricarbonyl(trimethylenemethane)ruthenium]", "note": "Ru(tmm)(CO)₃ → Ru(tmm)(CO)₂* + CO*. Its top is a constrained structure, and no saddle. Somewhere on its path inhibitors have moved across the face, with no barrier calculated for that.", "r²SCAN+rVV10": -2.14, "rev-vdW-DF2": -1.69, "optB88-vdW": -1.88}, {"member": "RuO₄ [ruthenium tetroxide]", "note": "RuO₄ → its products* (Ru–O parted). It's taken to have no barrier, which DFT didn't test."}], "agreement": {"margin": 0.1, "all methods": {"on_each_member's_sign": {"agree": 5, "disagree": 0}, "on_each_pair's_order": {"agree": 7, "disagree": 0, "too_close_to_tell": 3}}, "rev-vdW-DF2 against r²SCAN+rVV10": {"on_each_member's_sign": {"agree": 5, "disagree": 0}, "on_each_pair's_order": {"agree": 7, "disagree": 0, "too_close_to_tell": 3}, "mean_difference": 0.332, "mean_absolute_difference_as_percent_of_the_mean_size": 26.7, "mean_absolute_difference_in_changes_between_members_as_percent_of_their_mean_size": 7.4}, "optB88-vdW against r²SCAN+rVV10": {"on_each_member's_sign": {"agree": 5, "disagree": 0}, "on_each_pair's_order": {"agree": 7, "disagree": 0, "too_close_to_tell": 3}, "mean_difference": 0.164, "mean_absolute_difference_as_percent_of_the_mean_size": 13.2, "mean_absolute_difference_in_changes_between_members_as_percent_of_their_mean_size": 9.6}}}, {"quantity": "the whole precursor's adsorption energy on the layer with one molecule missing, in eV", "methods_and_checks": ["Plane-wave PAW DFT on slabs in the DFT code. Learned potentials proposed the structures, r²SCAN+rVV10 converged them, and any other method is a single point on those. Energies have no zero-point terms. Each member has the fastest of its searched reactions, by transition-state theory at 250 °C and 10 Pa, so the sort can change along the series. A product can fall back until its by-product leaves, or until a further step uses it up, which is assumed to take a second. An H atom that splits off an arriving molecule on a metal is assumed not to return. The layer is one packing in a small periodic cell, on an ideal slab, and a missing molecule repeats in every cell. A real layer has a range of gaps, and boundaries and dirt, and can spread aside to make room. A co-reactant can also change it, as by hydrolysing a silane's remaining ligands. So these numbers don't say whether a real film grows. No barrier in a layer has been checked against a measurement. Forty cases on layers were searched again, from another seed and with twice the effort. In r²SCAN+rVV10, 76 bound states moved by 0.06 eV on average (5% of the binding), and three were lower by 0.2 to 0.9 eV. 126 reactions' tops moved by 0.15 eV (13% of their mean distance from the gas's level): 12 were lower by 0.2 to 1.3 eV, and 14 higher by 0.2 to 1.0. So the fastest rate at 250 °C moved over a hundredfold on 17 of 75 faces. Both searches share their potentials and their rules for sites, and can miss the same path. These are calculated steps on ideal slabs, and no forecast of whether or where a film grows, even where the methods agree. A rule that we built on such steps called 22 of 50 published cases of selective deposition rightly (44%), where always saying “no selectivity” gets 25."], "members": [{"member": "Hf(NMe₂)₄ [tetrakis(dimethylamido)hafnium]", "r²SCAN+rVV10": -2.61, "rev-vdW-DF2": -1.96, "optB88-vdW": -2.08}, {"member": "HfCl₄ [hafnium tetrachloride]", "r²SCAN+rVV10": -3.1, "rev-vdW-DF2": -2.63, "optB88-vdW": -2.67}, {"member": "HfCp(NMe₂)₃ [(cyclopentadienyl)tris(dimethylamido)hafnium]", "r²SCAN+rVV10": -1.73, "rev-vdW-DF2": -1.17, "optB88-vdW": -1.3}, {"member": "Ru(EtCp)₂ [bis(ethylcyclopentadienyl)ruthenium]", "r²SCAN+rVV10": -1.41, "rev-vdW-DF2": -1.06, "optB88-vdW": -1.23}, {"member": "Ru(tmm)(CO)₃ [tricarbonyl(trimethylenemethane)ruthenium]", "r²SCAN+rVV10": -3.78, "rev-vdW-DF2": -3.09, "optB88-vdW": -2.83}, {"member": "RuO₄ [ruthenium tetroxide]", "r²SCAN+rVV10": -4.45, "rev-vdW-DF2": -3.89, "optB88-vdW": -4.0}], "agreement": {"margin": 0.1, "all methods": {"on_each_member's_sign": {"agree": 6, "disagree": 0}, "on_each_pair's_order": {"agree": 14, "disagree": 0, "too_close_to_tell": 1}}, "rev-vdW-DF2 against r²SCAN+rVV10": {"on_each_member's_sign": {"agree": 6, "disagree": 0}, "on_each_pair's_order": {"agree": 15, "disagree": 0}, "mean_difference": 0.547, "mean_absolute_difference_as_percent_of_the_mean_size": 19.2, "mean_absolute_difference_in_changes_between_members_as_percent_of_their_mean_size": 10.3}, "optB88-vdW against r²SCAN+rVV10": {"on_each_member's_sign": {"agree": 6, "disagree": 0}, "on_each_pair's_order": {"agree": 14, "disagree": 0, "too_close_to_tell": 1}, "mean_difference": 0.495, "mean_absolute_difference_as_percent_of_the_mean_size": 17.4, "mean_absolute_difference_in_changes_between_members_as_percent_of_their_mean_size": 19.1}}}, {"quantity": "the energy of the fastest reaction's top on the layer with one molecule missing, from the reactants, in eV", "methods_and_checks": ["Plane-wave PAW DFT on slabs in the DFT code. Learned potentials proposed the structures, r²SCAN+rVV10 converged them, and any other method is a single point on those. Energies have no zero-point terms. Each member has the fastest of its searched reactions, by transition-state theory at 250 °C and 10 Pa, so the sort can change along the series. A product can fall back until its by-product leaves, or until a further step uses it up, which is assumed to take a second. An H atom that splits off an arriving molecule on a metal is assumed not to return. The layer is one packing in a small periodic cell, on an ideal slab, and a missing molecule repeats in every cell. A real layer has a range of gaps, and boundaries and dirt, and can spread aside to make room. A co-reactant can also change it, as by hydrolysing a silane's remaining ligands. So these numbers don't say whether a real film grows. No barrier in a layer has been checked against a measurement. Forty cases on layers were searched again, from another seed and with twice the effort. In r²SCAN+rVV10, 76 bound states moved by 0.06 eV on average (5% of the binding), and three were lower by 0.2 to 0.9 eV. 126 reactions' tops moved by 0.15 eV (13% of their mean distance from the gas's level): 12 were lower by 0.2 to 1.3 eV, and 14 higher by 0.2 to 1.0. So the fastest rate at 250 °C moved over a hundredfold on 17 of 75 faces. Both searches share their potentials and their rules for sites, and can miss the same path. These are calculated steps on ideal slabs, and no forecast of whether or where a film grows, even where the methods agree. A rule that we built on such steps called 22 of 50 published cases of selective deposition rightly (44%), where always saying “no selectivity” gets 25."], "members": [{"member": "Hf(NMe₂)₄ [tetrakis(dimethylamido)hafnium]", "note": "Hf(NMe₂)₄ → C₈H₂₃HfN₄* + H*, by C–H scission.", "r²SCAN+rVV10": -2.22, "rev-vdW-DF2": -1.61, "optB88-vdW": -1.62}, {"member": "HfCl₄ [hafnium tetrachloride]", "note": "HfCl₄ → HfCl₃* + Cl*.", "r²SCAN+rVV10": -3.03, "rev-vdW-DF2": -2.57, "optB88-vdW": -2.59}, {"member": "HfCp(NMe₂)₃ [(cyclopentadienyl)tris(dimethylamido)hafnium]", "note": "HfCp(NMe₂)₃ → C₁₁H₂₂HfN₃* + H*, by C–H scission.", "r²SCAN+rVV10": -1.26, "rev-vdW-DF2": -0.74, "optB88-vdW": -0.77}, {"member": "Ru(EtCp)₂ [bis(ethylcyclopentadienyl)ruthenium]", "note": "Ru(EtCp)₂ → C₁₄H₁₇Ru* + H*, by C–H scission.", "r²SCAN+rVV10": -1.31, "rev-vdW-DF2": -0.96, "optB88-vdW": -1.06}, {"member": "Ru(tmm)(CO)₃ [tricarbonyl(trimethylenemethane)ruthenium]", "note": "Ru(tmm)(CO)₃ → Ru(tmm)(CO)₂* + CO*.", "r²SCAN+rVV10": -3.84, "rev-vdW-DF2": -3.15, "optB88-vdW": -2.92}, {"member": "RuO₄ [ruthenium tetroxide]", "note": "RuO₄ → its products* (Ru–O parted). It's taken to have no barrier, which DFT didn't test."}], "agreement": {"margin": 0.1, "all methods": {"on_each_member's_sign": {"agree": 5, "disagree": 0}, "on_each_pair's_order": {"agree": 9, "disagree": 0, "too_close_to_tell": 1}}, "rev-vdW-DF2 against r²SCAN+rVV10": {"on_each_member's_sign": {"agree": 5, "disagree": 0}, "on_each_pair's_order": {"agree": 9, "disagree": 0, "too_close_to_tell": 1}, "mean_difference": 0.526, "mean_absolute_difference_as_percent_of_the_mean_size": 22.6, "mean_absolute_difference_in_changes_between_members_as_percent_of_their_mean_size": 12.1}, "optB88-vdW against r²SCAN+rVV10": {"on_each_member's_sign": {"agree": 5, "disagree": 0}, "on_each_pair's_order": {"agree": 9, "disagree": 0, "too_close_to_tell": 1}, "mean_difference": 0.54, "mean_absolute_difference_as_percent_of_the_mean_size": 23.2, "mean_absolute_difference_in_changes_between_members_as_percent_of_their_mean_size": 21.8}}}]}